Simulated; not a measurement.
{"formula": "NbGa2", "space_group": "Pnma", "property": "Bader charges", "method": {"name": "r²SCAN, with Bader's analysis of the density", "program": "our DFT code", "known_error": "In our tests on over 100 crystals, our DFT code's and VASP's mean charges of an element differed by 0.01 e in the median, and by about 0.3 e at most, in perchlorates, where our DFT code's match a calculation with all the electrons."}, "notes": ["A Bader charge is not an oxidation state: in a salt it's usually smaller, and in an alloy it also counts how the atoms share the space.", "Our own script averages the atoms' charges, and gives any maximum of the density on a bond between two like atoms of a non-metal or metalloid to those atoms.", "Electrons between the atoms, as in an electride, count as an atom's unless the density has a maximum there."], "caution": "The crystal's structure or ground state is in some doubt; see the notes after the results.", "values": {"mean_charges_e": {"Nb": 0.75, "Ga": -0.37}, "mean_basin_volumes_Å3": {"Nb": 15.9, "Ga": 16.2}}, "structure": {"cell": {"a": 5.531, "b": 3.846, "c": 9.059}, "sites": [["Nb", "4c", 0.1272, 0.25, 0.1179], ["Ga", "4c", 0.1278, 0.25, 0.4437], ["Ga", "4c", 0.1557, 0.25, 0.7798]], "relaxed_in": "r²SCAN", "starting_structure": "a guess, made by putting other elements into another crystal's structure, and relaxing or resizing it with learned potentials"}, "ground_state": {"method": "r²SCAN", "program": "our DFT code", "energy_above_hull_meV_per_atom": 0, "magnetic_order": "none"}, "notes_on_the_results": {"notes": ["The remaining notes are on the crystal's structure and ground state.", "Learned potentials relaxed some other structures of this formula and put them higher, and DFT didn't calculate them, so one may still be lower."]}, "run_times": {"this_property": ["Our DFT code, r²SCAN single point with Bader charges (12 atoms, 504 k-points): 14 s on 16 vCPUs (AMD EPYC)."]}}